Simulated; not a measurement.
{"reaction": "RhCl3 + N2H4 → Rh(NH2NH)Cl2 + HCl", "what": "Protolysis in the gas: the NH2NH of N2H4 takes the place of Cl on Rh, and that leaves with its H.", "about": "One reaction of two uncharged molecules in the gas. The first is a precursor for atomic layer or chemical vapour deposition, a fragment of one or the product of its earlier exchanges, and the other a co-reactant, etchant, by-product or radical that it may meet. Such reactions run where doses overlap, and are only analogues of those on a surface. The reaction was listed by rule, so the same pair may react faster in another way, and its molecules may never have been made. Each is taken as a monomer, though some, such as BH3 and many of Al's, dimerise. Formulas show which atoms are joined, and no multiple bonds.", "method": {"program": "PySCF 2.15.1, in Gaussian basis sets with density fitting. Elements beyond Kr have scalar-relativistic core potentials, and lighter ones no relativity.", "search": "The learned potential OrbMol-v2 searched each molecule's shapes, conformers and spins. It sought the path from random guesses with the bonds half made, and by drawing the free molecules together, and followed each saddle down on both sides. Isomers of one complex are taken to interconvert freely.", "structures": "The lowest few forms of each molecule and the lowest path's saddles were relaxed in ωB97X-D3(BJ), in def2-TZVP with def2-SVP on C and H. So were that path's intermediates, and the reactants' complex and the deepest one where the potential binds them by over 34 kJ/mol, in one whole spin. That functional also gave the harmonic vibrations (by finite differences), the dipoles, the Mayer bond orders and the Hirshfeld charges, whose free atoms are spherical, spin-restricted Hartree–Fock ones.", "energies": "Single points on those structures in def2-TZVPD, with no counterpoise correction. ωB97M-V is the main method, and each molecule has the spin that is lowest in it. Open shells are unrestricted, and so is a singlet saddle, pair's complex or molecule with a partly filled d shell, where ωB97X-D3(BJ) finds that lower. Those states were tested for stability only in that functional, from which the others start. The d⁰ molecules of Cr, Ru and Os were tested too, unless a doubt says otherwise, but are taken as open shells only where all four functionals prefer that by 8 kJ/mol or more, since exact exchange favours it. Other singlet molecules are restricted and untested. r²SCAN has no exact exchange, and usually puts barriers too low. Spin–orbit coupling is left out, but for the levels of free O, OH and halogen atoms, which are from separate first-order PBE0 runs in our DFT code.", "CCSD(T)": "On restricted Hartree–Fock orbitals with a frozen core, in def2-TZVPP, plus MP2's change on going to def2-QZVPP. It isn't extrapolated to a complete basis. Transition metals' outer s and p shells, and the d shells of Ga to Br and In to I, are correlated in these valence bases with no counterpoise correction, which overbinds their saddles and complexes (by up to 26 kJ/mol, or 39%, in a few tests in MP2).", "thermal_terms": "Ideal gases at 1 bar, of rigid rotors with unscaled harmonic vibrations, each in one conformer. The entropy of modes under about 100 cm⁻¹ is damped by Grimme's formula. All the methods share these terms.", "rates": "Transition-state theory from the free reactants over each saddle, with Eckart's tunnelling. That is in series with their meeting, as hard spheres 5 Å across, and with the products' parting, by detailed balance with such a meeting (or for a single product, with its falling apart at kT/h). They're forward rates, in the limit of high pressure, with any complex in a steady state. An error of 10 kJ/mol changes one eightfold at 300 °C. The shared entropies' error can be tenfold too, and isn't in the spread."}, "known_errors": ["Against measurements on small molecules, ωB97M-V missed three of our five marks. Its reaction enthalpies are off by 7 kJ/mol on average (8%) in 27 cases with no transition metal, which passed, and by 20 (24%) in 14 with one, which missed. Its 16 rates of abstraction are off threefold on average, which passed. Its 12 other rates are off twentyfold, and their changes between like cases by 106%, which missed. The worst are its only two of transition metals: Ti(NMe2)4 with NH3 is ten million times too slow, for no known reason, and Fe(CO)4 with H2, which changes spin, 20,000 times too fast. Its 20 activation energies are off by 7 kJ/mol (42%), which missed. In that order CCSD(T), which lacks that Ti case, is off by 6%, 16%, elevenfold, eightfold and 21%. Four more cases have no calculated rate. Nearly all the rates are of silanes and germanes, and none is of Mo, W, Ru, Rh or Ir, nor of an exchange between centres, a silylation, an addition to an oxo or a transfer of O.", "In 47 random cases with a rate, most of them small, a separate search from other random starts gave one over ten times higher in 1 (2%), by 300,000 times, and over ten times lower in 2.", "DFT refines only the potential's lowest saddle for a stage, unless that fails. "], "molecules": {"RhCl3": {"spin": "singlet", "other_spins_over_it_kJ_mol": {"triplet": {"ωB97M-V": 8.6, "PW6B95-D3(BJ)": -3.1, "PBE0-D3(BJ)": -10.5, "r²SCAN-D4": -22.6}, "quintet": {"ωB97M-V": 30.4, "PW6B95-D3(BJ)": 22.2, "PBE0-D3(BJ)": 11.1, "r²SCAN-D4": -10.9}}, "reacting_bonds": ["Rh–Cl 2.16 Å, order 1.09"], "charges_e": ["Rh +0.47"], "dipole_D": 2.44, "symmetry_number": 3}, "N2H4": {"spin": "singlet", "reacting_bonds": ["H–N 1.02 Å, order 0.99"], "dipole_D": 2.04, "symmetry_number": 2}, "Rh(NH2NH)Cl2": {"spin": "singlet", "other_spins_over_it_kJ_mol": {"triplet": {"ωB97M-V": 26.7, "PW6B95-D3(BJ)": 29.5, "PBE0-D3(BJ)": 23.2, "r²SCAN-D4": 27.0}}, "reacting_bonds": ["Rh–N 1.94 Å, order 0.96; summed over that group's 2 donor atoms, 1.55"], "charges_e": ["Rh +0.39"], "dipole_D": 7.09, "symmetry_number": 1}, "HCl": {"spin": "singlet", "reacting_bonds": ["H–Cl 1.28 Å, order 0.99"], "dipole_D": 1.26, "symmetry_number": 1}}, "reaction_enthalpy_at_298_K_kJ_mol": {"ωB97M-V": -101.3, "PW6B95-D3(BJ)": -98.2, "PBE0-D3(BJ)": -99.4, "r²SCAN-D4": -101.1, "CCSD(T)": -115.5, "range": "17.3 kJ/mol, 17% of their mean size", "signs": "agree"}, "of_which_zero_point_kJ_mol": -6.3, "reaction_entropy_at_298_K_J_mol_K": -26.3, "ωB97M-V_reaction_free_energy_at_1_bar_kJ_mol": {"100 °C": -91.7, "200 °C": -89.6, "300 °C": -87.6, "400 °C": -85.8}, "paths": [{"whole_spin": "singlet", "tries": 88, "path": "The lowest found. A lower one may exist.", "stages": [{"saddle_between": "the reactants' complex and the products' complex, by descents in DFT", "imaginary_mode_cm-1": "853i", "enthalpy_over_the_free_reactants_at_298_K_kJ_mol": {"ωB97M-V": -144.8, "PW6B95-D3(BJ)": -141.3, "PBE0-D3(BJ)": -152.9, "r²SCAN-D4": -162.4, "CCSD(T)": -157.2, "range": "21.1 kJ/mol, 14% of their mean size", "signs": "agree"}, "of_which_zero_point_kJ_mol": -4.4, "entropy_at_298_K_J_mol_K": -180.7, "parting": ["Rh–Cl 2.48 Å, order 0.48", "H–N 1.42 Å, order 0.25"], "forming": ["Rh–N 1.95 Å, order 0.82; summed over that group's 2 donor atoms, 1.40", "H–Cl 1.46 Å, order 0.66"], "charge_on_the_first_reactants_atoms_e": -0.38, "structure_Å": "Rh 0.00 0.00 0.00; Cl 0.64 -0.95 1.95; Cl -1.03 0.55 -2.18; Cl 2.05 0.68 -0.52; N -1.29 -1.41 -0.38; H -1.04 -2.31 0.03; H -1.39 -0.75 -1.63; N -1.88 -0.56 0.54; H -2.70 -0.07 0.21; H -1.90 -0.89 1.51"}], "lowest_complexes_found": [{"what": "the reactants' complex", "enthalpy_over_the_free_reactants_at_298_K_kJ_mol": {"ωB97M-V": -190.7, "PW6B95-D3(BJ)": -182.8, "PBE0-D3(BJ)": -189.4, "r²SCAN-D4": -193.9, "range": "11.1 kJ/mol, 6% of their mean size", "signs": "agree"}, "entropy_at_298_K_J_mol_K": -179.8, "parting": ["Rh–Cl 2.32 Å, order 0.74", "H–N 1.02 Å, order 0.90"], "forming": ["Rh–N 1.93 Å, order 0.74; summed over that group's 2 donor atoms, 1.27", "H–Cl 2.64 Å, order 0.04"], "charge_on_the_first_reactants_atoms_e": -0.59}]}], "rates": {"°C": [100, 200, 300, 400], "log10_rate_constant_cm3_per_molecule_and_s": {"ωB97M-V": [-9.4, -9.3, -9.3, -9.2], "PW6B95-D3(BJ)": [-9.4, -9.3, -9.3, -9.2], "PBE0-D3(BJ)": [-9.4, -9.3, -9.3, -9.2], "r²SCAN-D4": [-9.4, -9.3, -9.3, -9.2], "CCSD(T)": [-9.4, -9.3, -9.3, -9.2], "range": [0.0, 0.0, 0.0, 0.0]}, "ωB97M-V_log10_chance_per_collision": [0.0, 0.0, 0.0, 0.0], "ωB97M-V_limited_at_300_°C_by": "the reactants' meeting, so this is only a ceiling, and the need to line up can make the real rate far lower", "ωB97M-V_tunnelling_factor_at_the_highest_saddle": [1.0, 1.0, 1.0, 1.0]}, "doubts": ["Some of these results are doubtful; see the notes after them."], "notes_on_the_results": {"doubts": ["RhCl3 is lower as a triplet in PW6B95-D3(BJ) (3 kJ/mol) and PBE0-D3(BJ) (10 kJ/mol) and r²SCAN-D4 (23 kJ/mol), but every method's values are for the singlet.", "RhCl3 is lower as a quintet in r²SCAN-D4 (11 kJ/mol), but every method's values are for the singlet.", "Its highest saddle lies below the free reactants in electronic energy, where transition-state theory overstates the rate. No barrier was sought on the way into the complex before it."]}, "run_times": ["search over shapes, conformers and spins, with the learned potential OrbMol-v2, 4 runs (2 to 8 atoms): 10 to 63 s each on 4 vCPUs (AMD EPYC).", "ωB97X-D3(BJ) relaxations and vibrations, and single points in four functionals, in PySCF, 2 runs (4 to 8 atoms): 2,170 to 3,670 s each on 16 vCPUs (AMD EPYC).", "ωB97X-D3(BJ) relaxations and vibrations, and single points in four functionals, in PySCF, 2 runs (2 to 6 atoms): 8 to 35 s each on 4 vCPUs (AMD EPYC).", "search for a reaction's path, with the learned potential OrbMol-v2 (10 atoms): 277 s on 16 vCPUs (AMD EPYC).", "ωB97X-D3(BJ) saddle search and vibrations, and single points in four functionals, in PySCF (10 atoms): 955 s on 8 vCPUs (AMD EPYC).", "ωB97X-D3(BJ) relaxation of a complex, its vibrations, and single points in four functionals, in PySCF (10 atoms): 691 s on 8 vCPUs (Intel Xeon).", "CCSD(T) in a triple-zeta basis, and MP2 in that and a quadruple-zeta one, in PySCF (10 atoms): 1,287 s on 16 vCPUs (AMD EPYC).", "CCSD(T) in a triple-zeta basis, and MP2 in that and a quadruple-zeta one, in PySCF, 2 runs (4 to 8 atoms): 411 to 1,057 s each on 8 vCPUs (AMD EPYC).", "CCSD(T) in a triple-zeta basis, and MP2 in that and a quadruple-zeta one, in PySCF, 2 runs (2 to 6 atoms): 4 to 22 s each on 4 vCPUs (AMD EPYC)."]}